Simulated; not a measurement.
{"formula": "CaGe2As2", "space_group": "P4_2mc", "property": "Bader charges", "method": {"name": "r²SCAN, with Bader's analysis of the density", "program": "our DFT code", "known_error": "In our tests on over 100 crystals, our DFT code's and VASP's mean charges of an element differed by 0.01 e in the median, and by about 0.3 e at most, in perchlorates, where our DFT code's match a calculation with all the electrons."}, "notes": ["A Bader charge is not an oxidation state: in a salt it's usually smaller, and in an alloy it also counts how the atoms share the space.", "Our own script averages the atoms' charges, and gives any maximum of the density on a bond between two like atoms of a non-metal or metalloid to those atoms.", "Electrons between the atoms, as in an electride, count as an atom's unless the density has a maximum there."], "caution": "The crystal's structure or ground state is in some doubt; see the notes after the results.", "structure": {"cell": {"a": 7.616, "c": 8.308}, "sites": [["Ca", "2a", 0, 0, 0], ["Ca", "2c", 0, 0.5, 0.0294], ["Ge", "4e", 0.1621, 0.5, 0.6185], ["Ge", "4e", 0.3312, 0.5, 0.3702], ["As", "8f", 0.2238, 0.2325, 0.7627]], "relaxed_in": "r²SCAN", "starting_structure": "a guess, made by putting other elements into another crystal's structure, and relaxing or resizing it with learned potentials"}, "values": {"mean_charges_e": {"Ca": 1.5, "Ge": 0.22, "As": -0.97}, "mean_basin_volumes_Å3": {"Ca": 16.0, "Ge": 20.4, "As": 31.8}}, "ground_state": {"method": "r²SCAN", "program": "our DFT code", "energy_above_hull_meV_per_atom": 105, "magnetic_order": "none"}, "notes_on_the_results": {"notes": ["The remaining notes are on the crystal's structure and ground state.", "The ground state's bands, in r²SCAN, touch or overlap only slightly, and that functional can close a real gap."]}, "run_times": {"this_property": ["Our DFT code, r²SCAN single point with Bader charges (20 atoms, 192 k-points): 43 s on 16 vCPUs (Intel Xeon)."]}}